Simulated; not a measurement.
{"formula": "Nb5AlP2", "space_group": "I4/mcm", "property": "orbital make-up of the electronic states", "method": {"name": "r²SCAN, with Löwdin's projections of the states", "program": "our DFT code", "known_error": "In our tests on 61 crystals, our DFT code and VASP agreed within 0.05 eV on a centre and 1 point on a share nine times in ten, but another choice of orbitals often changes a share by 10 to 60% of itself, and typically moves a centre by 0.1 eV, or by 0.3 for an early metal's d and 0.7 for a metal's p."}, "notes": ["Our DFT code projects the states on free atoms' orbitals, made orthogonal by Löwdin's method, and our own script averages over energy, so counts and shares are approximate.", "A shell's centre is the mean energy of the middle 80% of its filled states, over all its element's atoms, and its marks are the means around their 10% and 90% points. Its count includes its share of the bonds, so a formally empty shell has one too.", "Energies are from the Fermi level, and states are counted down to −17 eV. A shell may have gaps between its marks, so its centre is a mean and needn't be a level. Weight in a distant band can pull a mark far out, and the centre too.", "Densities of states are of both spins, and are converged to about 5%, except beside narrow peaks and in dips. Those at the Fermi level are averaged over about 0.1 eV, so beside a steep edge they take in its tail.", "The rest of the states lies in shells that aren't named, such as most elements' outer s, or in no orbital, as between the atoms. Most metals' empty p shells aren't projected on, so their neighbours' counts and shares take in part of that weight."], "structure": {"cell": {"a": 6.629, "c": 11.722}, "sites": [["Nb", "4c", 0, 0, 0], ["Nb", "16l", 0.1591, 0.6591, 0.1434], ["Al", "4a", 0, 0, 0.25], ["P", "8h", 0.3624, 0.8624, 0]], "relaxed_in": "r²SCAN", "starting_structure": "a guess, made by putting other elements into another crystal's structure, and relaxing or resizing it with learned potentials"}, "values": {"filled_shells": {"Nb 4d": {"electrons_per_atom": 4.3, "centre_eV": -2.71, "lower_mark_eV": -6.4, "upper_mark_eV": -0.8}, "Al 3p": {"electrons_per_atom": 2.3, "centre_eV": -2.59, "lower_mark_eV": -4.8, "upper_mark_eV": -1.3}, "P 3p": {"electrons_per_atom": 3.4, "centre_eV": -5.3, "lower_mark_eV": -7.2, "upper_mark_eV": -2.6}}, "states_at_the_fermi_level_per_eV_per_atom": 0.47, "mean_states_per_eV_per_atom_in_ranges_from_the_fermi_level": {"−1.5 to 0 eV": 0.51, "−0.3 to 0 eV": 0.4, "0 to 0.3 eV": 0.53, "0 to 1.5 eV": 0.72}, "shares_at_the_fermi_level_percent": {"Nb 4d": 87, "P 3p": 5, "Al 3p": 2, "the rest": 6}, "states_at_the_fermi_level_per_eV_per_atom_of_its_element": {"Nb 4d": 0.66, "Al 3p": 0.081, "P 3p": 0.097}}, "ground_state": {"method": "r²SCAN", "program": "our DFT code", "energy_above_hull_meV_per_atom": 17, "magnetic_order": "none"}, "notes_on_the_results": {"notes": ["Within 1.5 eV of the Fermi level the density of states, per eV and atom and averaged over about 0.1 eV, is highest (1.07) at −1.45 eV. Within 1.5 eV of the Fermi level it is lowest (0.30) at −0.65 eV."]}, "run_times": {"this_property": ["Our DFT code, r²SCAN single point with density of states (16 atoms, 6×6×6 k-mesh, 12×12×12 k-mesh for the density of states): 22 s on 16 vCPUs (AMD EPYC)."]}}